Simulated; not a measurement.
{"material": "amorphous Al₅₇Y₃₂Si₁₁ oxide", "family": "silicate, aluminate and oxynitride glasses", "design": {"Al": 57, "Mg": 0, "Sr": 0, "La": 0, "Y": 32, "Sc": 0, "Ta": 0, "Ti": 0, "nitrogen": 0}, "nominal_atomic_percent": {"Al": 22.31, "Y": 12.52, "Si": 4.3, "O": 60.86}, "method": "One small cell of this glass, which a learned potential quenched from the melt. r²SCAN in the DFT code relaxed the atoms without spin, in a cell whose volume the potential had set, and HSE06 was run on the result. A gap lies between a cell's highest filled and lowest empty levels at Γ, so tail and defect states count. The formation energy is from the elements' crystals and O₂ and N₂ molecules, with no correction. The quench is many orders of magnitude faster than any real melt's, and the glass has no hydrogen or pores, so a deposited film may be denser or lighter. This composition may crystallise or unmix when it is really melted.", "check_against_measurements": "None of these values has been checked against measurements.", "atoms_in_the_cell": {"Al": 18, "O": 48, "Si": 3, "Y": 10}, "shows_crystalline_order": false, "formation_energy_ev_per_atom": -3.327, "r2scan_gap_ev": 4.177, "hse06_gap_ev": 5.253, "relaxation": {"converged": true, "steps": 8, "energy_change_ev": -0.071, "largest_force_left_ev_per_angstrom": 0.038}, "structure_from_the_learned_potential": {"cubic_cell_side_angstrom": 10.007, "positions_angstrom": {"Al": [[4.831, 4.649, 3.488], [4.078, 2.667, 1.222], [3.211, 7.654, 3.832], [5.076, 3.023, 5.63], [3.703, 0.377, 6.42], [2.114, 3.01, 8.507], [4.842, 9.619, 1.46], [6.747, 9.665, 5.996], [0.777, 5.382, 7.313], [6.722, 1.727, 3.561], [4.489, 9.02, 8.601], [2.033, 4.877, 2.551], [8.765, 7.121, 5.281], [6.84, 4.497, 0.889], [0.289, 8.411, 2.673], [1.686, 7.935, 6.903], [6.454, 7.246, 9.629], [2.582, 0.502, 3.274]], "O": [[3.692, 4.02, 4.981], [2.93, 7.658, 5.618], [5.761, 3.102, 0.743], [5.793, 3.195, 3.943], [6.315, 0.618, 2.258], [6.815, 5.549, 9.512], [1.157, 1.591, 3.051], [4.434, 8.739, 3.067], [9.317, 7.121, 3.45], [2.861, 9.378, 7.689], [3.027, 0.927, 4.914], [3.421, 2.623, 9.589], [6.197, 8.144, 1.168], [7.856, 5.591, 5.071], [8.43, 2.297, 3.252], [0.952, 4.274, 3.753], [7.378, 8.404, 4.925], [0.45, 6.745, 6.1], [3.471, 8.909, 0.224], [5.066, 7.349, 8.551], [4.308, 1.987, 6.871], [0.651, 3.125, 9.525], [4.685, 6.296, 4.268], [1.516, 1.646, 7.586], [0.32, 8.769, 7.88], [6.354, 5.28, 2.415], [9.217, 9.868, 2.822], [2.592, 6.529, 2.578], [7.59, 2.902, 8.215], [7.956, 8.225, 9.348], [0.687, 8.403, 0.926], [8.645, 4.283, 1.088], [5.526, 0.224, 9.606], [1.824, 8.898, 3.421], [8.203, 7.225, 7.072], [2.13, 6.653, 8.091], [5.199, 9.473, 6.845], [9.352, 0.701, 9.521], [9.85, 1.336, 5.238], [9.811, 3.973, 6.581], [3.652, 1.072, 1.924], [8.028, 9.842, 7.22], [5.633, 4.283, 6.805], [1.117, 5.138, 1.031], [2.292, 4.295, 7.301], [6.516, 1.206, 5.221], [9.706, 5.431, 8.813], [3.587, 4.034, 2.249]], "Si": [[8.7, 8.51, 7.921], [9.953, 4.458, 0.095], [9.671, 1.241, 3.63]], "Y": [[3.971, 5.822, 6.563], [7.731, 4.93, 7.321], [7.848, 9.942, 0.804], [6.309, 7.416, 3.288], [2.248, 7.058, 0.336], [8.853, 4.658, 3.445], [1.692, 2.886, 5.387], [9.269, 1.79, 7.472], [1.408, 0.12, 9.457], [5.607, 2.276, 8.645]]}}, "structure_relaxed_by_dft": {"cubic_cell_side_angstrom": 10.007, "positions_angstrom": {"Al": [[4.853, 4.638, 3.492], [4.082, 2.683, 1.235], [3.205, 7.656, 3.827], [5.098, 2.963, 5.622], [3.689, 0.387, 6.425], [2.119, 3.014, 8.498], [4.853, 9.621, 1.449], [6.734, 9.674, 5.993], [0.761, 5.393, 7.322], [6.726, 1.712, 3.565], [4.487, 9.017, 8.6], [2.025, 4.881, 2.562], [8.751, 7.121, 5.287], [6.854, 4.497, 0.884], [0.303, 8.391, 2.69], [1.685, 7.912, 6.903], [6.472, 7.255, 9.627], [2.58, 0.52, 3.269]], "O": [[3.715, 4.005, 4.981], [2.92, 7.626, 5.608], [5.763, 3.107, 0.748], [5.797, 3.18, 3.925], [6.332, 0.589, 2.275], [6.815, 5.553, 9.514], [1.163, 1.606, 3.035], [4.44, 8.712, 3.049], [9.325, 7.11, 3.464], [2.856, 9.354, 7.675], [3.036, 0.935, 4.905], [3.416, 2.671, 9.606], [6.215, 8.142, 1.163], [7.849, 5.591, 5.075], [8.433, 2.287, 3.267], [0.947, 4.299, 3.782], [7.394, 8.434, 4.912], [0.437, 6.743, 6.105], [3.468, 8.897, 0.216], [5.093, 7.364, 8.546], [4.274, 1.998, 6.893], [0.624, 3.131, 9.465], [4.674, 6.281, 4.249], [1.533, 1.64, 7.584], [0.304, 8.765, 7.851], [6.393, 5.265, 2.426], [9.236, 9.859, 2.832], [2.552, 6.547, 2.572], [7.594, 2.918, 8.248], [7.972, 8.244, 9.35], [0.665, 8.394, 0.933], [8.656, 4.279, 1.076], [5.506, 0.236, 9.61], [1.832, 8.915, 3.423], [8.179, 7.243, 7.064], [2.122, 6.641, 8.094], [5.191, 9.491, 6.848], [9.361, 0.71, 9.52], [9.871, 1.343, 5.231], [9.788, 3.973, 6.606], [3.676, 1.078, 1.933], [8.005, 9.863, 7.224], [5.653, 4.249, 6.788], [1.141, 5.099, 1.023], [2.275, 4.295, 7.28], [6.473, 1.242, 5.249], [9.706, 5.452, 8.825], [3.592, 4.052, 2.261]], "Si": [[8.677, 8.525, 7.91], [9.959, 4.459, 0.083], [9.686, 1.241, 3.626]], "Y": [[3.963, 5.777, 6.525], [7.726, 4.927, 7.332], [7.896, 9.917, 0.833], [6.301, 7.424, 3.294], [2.242, 7.058, 0.358], [8.836, 4.672, 3.443], [1.69, 2.887, 5.403], [9.269, 1.815, 7.499], [1.385, 0.094, 9.404], [5.606, 2.281, 8.643]]}}, "run_times": ["a learned potential's quench at 7 K/ps in LAMMPS, 4 melts to a run, 4 runs (399 to 401 atoms): 3,506 to 5,188 s each on 4 vCPUs (AMD EPYC).", "a learned potential's quench of 6 small cells in LAMMPS (79 atoms): 324 s on 4 vCPUs (AMD EPYC).", "r²SCAN relaxation, 6 runs (79 to 82 atoms): 20 to 40 s each on 16 vCPUs (AMD EPYC, Intel Xeon).", "r²SCAN single point, 6 runs (79 to 82 atoms): 8 to 11 s each on 16 vCPUs (AMD EPYC, Intel Xeon).", "HSE06 single point, 6 runs (79 to 82 atoms): 14 to 20 s each on 16 vCPUs (AMD EPYC)."]}